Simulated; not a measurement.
{"interface": "coincidence interface of C54 TiSi2(001) with N-terminated TiN(111)", "series": ["Clean interfaces of C54 TiSi2(001) with liners and caps", "Clean interfaces of conductors with N-terminated TiN(111)"], "method": "Plane-wave PAW r²SCAN in our DFT code, at 0 K, with a smooth cutoff centred on 510 eV. The cell is a superlattice of 253 atoms and 138 Å², with no vacuum. The wire, TiSi2, has its own lattice, and its partner is strained to fit. The atoms and the period were relaxed with 2×2 k-points in the plane and 0.25 eV of Gaussian smearing. The works are from single points with 4×4 k-points and 0.2 eV, extrapolated to no smearing, each with a search for lower electronic states, magnetic ones included. The superlattice's k-points are staggered along z on purpose, for which our DFT code can warn of an asymmetric mesh. A parted cell has 13 Å of vacuum and a dipole correction, and was shaken and relaxed, with the atoms at the superlattice's second interface held. No reconstruction of a bare face was searched for. r²SCAN+rVV10, PBEsol and RPBE are single points on those structures, scaled to their own volumes of TiSi2.", "search": "The learned potentials PET-MAD-XS and PET-MAD proposed forms of a slab, in three independent searches. They made 178 relaxations and 256 short anneals, over translations of one crystal and over the number of TiSi2 formula units at the interface. DFT's low forms then had 8 anneals of 20 ps on another learned potential. The orientation and the partner's termination were chosen, and not searched. The interface was kept sharp, so mixing and reaction weren't tried. The wire's termination was chosen too, and it kept its formula, though a real interface may be richer in one of its elements. r²SCAN relaxed 11 of the forms. The lowest (on the finer mesh, where several were close), or a more symmetric one within 0.03 eV of it, was closed into the superlattice, whose second interface is as cut. That was relaxed again when shaken, and with the wire's unlike atoms exchanged as the potential proposed. That led to a lower form twice, and the last is given.", "known_errors": "On the same structures of nine interfaces with small repeats and no magnetic metal, two of them with compound wires, VASP's r²SCAN (with rVV10 for one), on other k-points, gave works of separation within 0.05 J/m², and within 1.4%, of our DFT code's. In 12 interfaces with elemental wires that were drawn at random, and in five on SiO2, further anneals of twice the length, from another seed, found no form over 0.05 eV lower. No conductor's thickness was tested. A real liner is often amorphous, off its formula, oxidised or mixed with the wire, and a small cell has no widely spaced misfit dislocations.", "lab_check": "This sort missed its lab check, of works of adhesion. Differences between pairs were off by 1.35 J/m², or 143% of their measured size. Ours was the weakest of the one to three interfaces that we calculated for a pair. Those are at 0 K, and their bare faces can be far more reactive than real ones, while most measurements were made hot.", "doubts": ["The partner is strained by up to 3.6%, which a thick film wouldn't be.", "Some of these results are doubtful; see the notes after them."], "works": {"about": "The work of adhesion parts the two materials, and leaves a perfect face of TiSi2, for which any atoms come from or go to its bulk. Where the interface had moved the partner's atoms far, its face was also relaxed as cut, and the lower one counts. The work of separation leaves each face with the atoms that it had at the interface, in the nearest minimum, which needn't be their lowest. The last work parts the wire itself, and leaves its 15 nearest atoms in the cell on the partner, in the nearest minimum.", "work_of_adhesion_J_m2": {"r²SCAN": 3.46, "r²SCAN+rVV10": 4.02, "PBEsol": 4.02, "RPBE": 2.71}, "work_of_parting_within_the_wire_J_m2": {"r²SCAN": 2.88, "r²SCAN+rVV10": 3.33, "PBEsol": 3.08, "RPBE": 2.39}, "weaker_cut_by_the_works_of_separation_and_of_parting": {"within the wire": ["r²SCAN", "r²SCAN+rVV10", "PBEsol", "RPBE"]}}, "r²SCAN": {"surface_cells_of_wire_and_partner": [7, 19], "angle_between_their_shortest_lattice_vectors_deg": 4.2, "wire_strain_percent": 0, "partner_principal_strains_percent": [-3.1, -3.6], "wire_thickness_A": 11.9, "partner_thickness_A": 9.1, "wire_atoms_in_a_full_layer": 21, "wire_atoms_added_at_the_interface": -6, "wires_outer_layers": [{"atoms": 15, "spacing_from_the_partners_first_layer_A": 1.25}], "pairs_across_the_interface": {"Si-N": {"shortest_A": 1.71, "within_2.18_A": {"pairs_per_nm2": 8.7, "mean_A": 1.79}}, "Si-Ti": {"shortest_A": 2.63, "within_3.25_A": {"pairs_per_nm2": 7.3, "mean_A": 2.9}}, "Ti-N": {"shortest_A": 1.96, "within_2.77_A": {"pairs_per_nm2": 17.4, "mean_A": 2.04}}, "Ti-Ti": {"shortest_A": 2.81, "within_3.84_A": {"pairs_per_nm2": 17.4, "mean_A": 2.94}}}, "layers": {"the wire's first layer": {"Si": {"atoms": 7, "bader_charge_e": 1.08, "range_of_heights_A": 0.77}, "Ti": {"atoms": 8, "bader_charge_e": 1.58, "range_of_heights_A": 0.18}}, "the partner's first layer": {"N": {"atoms": 19, "bader_charge_e": -1.86, "range_of_heights_A": 0.5}}, "the wire's middle": {"Si": {"atoms": 28, "bader_charge_e": -0.57}, "Ti": {"atoms": 14, "bader_charge_e": 1.24}}, "the partner's middle": {"N": {"atoms": 38, "bader_charge_e": -1.81}, "Ti": {"atoms": 19, "bader_charge_e": 1.82}}}, "work_functions_of_the_bare_faces_eV": {"wire": 3.76, "partner, as strained": 7.33}, "sum_of_the_sizes_of_the_atoms_moments_muB": {"joined": 0.0, "parted between the materials": 1.1, "parted within the wire": 6.1}, "with_more_or_fewer_of_the_wires_atoms": {"about": "These are on the relaxations' mesh, with atoms taken from or given to bulk TiSi2. The search's slabs have only about 8 Å of the wire, with a free face, and could slide and rebuild. They're from before the exchanges, which were tried only on the chosen form.", "lowest_slab_found_by_atoms_added_eV": {"-9": 1.62, "-6": 0.0, "0": 2.23, "+12": 2.27, "+15": 0.74, "+18": 1.97}}}, "structure": {"about": "The superlattice's repeat, relaxed in r²SCAN, in Å. The interface is at z = 10.50, with the wire below it, and x is the wire's [110].", "cell": [[11.873, 4.132, 0.0], [2.315, 12.397, 0.0], [0.306, 0.094, 21.004]], "atoms": ["Ti 5.240 13.243 1.175", "Ti 2.792 9.052 1.198", "Si 7.556 11.812 1.218", "Ti 7.586 9.052 1.249", "Si 5.208 10.565 1.269", "Ti 9.936 13.191 1.271", "Si 2.757 11.766 1.275", "Ti 9.975 4.934 1.284", "Si 5.191 7.697 1.305", "Ti 5.228 4.980 1.307", "Si 12.345 14.668 1.334", "Si 9.971 10.424 1.343", "Si 2.926 6.314 1.363", "Si 7.681 6.345 1.366", "Si 7.550 3.536 1.370", "Si 9.939 7.635 1.384", "Si 5.277 2.239 1.401", "Si 2.883 3.578 1.404", "Si 0.556 2.253 1.414", "Ti 12.391 9.076 1.459", "Si 12.281 11.751 1.503", "Si 7.643 10.478 3.354", "Si 5.153 11.852 3.364", "Ti 5.226 9.104 3.394", "Si 2.885 10.468 3.412", "Si 2.811 7.687 3.442", "Ti 0.503 0.789 3.451", "Si 2.907 2.193 3.453", "Si 7.598 7.661 3.454", "Ti 7.561 13.196 3.470", "Si 5.265 6.381 3.475", "Si 10.016 6.329 3.480", "Si 9.964 11.784 3.483", "Si 9.914 3.553 3.484", "Ti 12.317 13.241 3.485", "Ti 10.000 9.054 3.486", "Si 9.961 14.609 3.490", "Si 5.176 3.548 3.502", "Ti 7.594 4.941 3.513", "Ti 2.846 4.959 3.523", "Si 12.309 7.655 3.541", "Si 12.399 10.492 3.576", "Ti 6.436 11.193 5.467", "Si 6.460 8.412 5.515", "Si 1.822 8.594 5.519", "Si 8.774 9.792 5.533", "Si 4.033 9.791 5.537", "Si 4.083 12.535 5.541", "Si 11.128 5.472 5.559", "Si 8.827 12.546 5.599", "Ti 13.522 15.266 5.608", "Ti 1.636 2.829 5.632", "Si 6.326 5.580 5.635", "Si 8.819 4.248 5.639", "Si 3.959 1.482 5.641", "Si 11.202 8.480 5.650", "Si 1.562 5.470 5.653", "Si 11.115 13.870 5.654", "Ti 4.024 7.064 5.666", "Ti 8.825 6.986 5.668", "Si 4.033 4.269 5.674", "Ti 6.382 2.877 5.703", "Ti 11.185 11.097 5.736", "Si 1.762 7.226 7.450", "Si 11.105 6.858 7.500", "Si 6.334 9.799 7.525", "Si 8.419 8.547 7.610", "Ti 4.026 11.219 7.670", "Ti 6.360 7.047 7.708", "Ti 8.760 11.067 7.714", "Si 11.253 4.169 7.735", "Si 11.052 12.607 7.775", "Si 4.639 2.962 7.786", "Si 3.770 5.716 7.791", "Si 8.828 13.768 7.822", "Ti 11.127 15.264 7.824", "Si 8.753 5.533 7.847", "Si 6.433 12.201 7.850", "Si 13.453 14.020 7.863", "Si 4.299 8.585 7.868", "Si 2.357 1.533 7.876", "Si 1.704 3.985 7.881", "Si 6.618 4.431 7.899", "Si 11.463 10.251 8.331", "Si 9.629 9.294 9.507", "Si 8.110 7.023 9.552", "Si 3.250 9.759 9.574", "Ti 1.882 5.796 9.825", "Si 7.420 10.857 9.829", "Si 5.770 8.204 9.854", "Ti 12.575 12.538 9.895", "Si 3.896 12.297 9.935", "Ti 10.484 5.111 9.954", "Ti 3.175 3.075 9.959", "Ti 12.096 7.589 9.967", "Ti 9.680 12.634 9.994", "Ti 4.979 5.540 9.995", "Ti 6.104 2.907 10.009", "Si 11.334 15.137 10.276", "N 6.547 9.562 10.773", "N 3.343 4.837 11.017", "N 12.020 4.201 11.028", "N 2.007 7.419 11.094", "N 8.102 11.913 11.100", "N 4.574 2.215 11.112", "N 5.003 7.239 11.121", "N 10.698 6.739 11.122", "N 1.664 2.481 11.130", "N 12.328 9.149 11.139", "N 9.839 14.384 11.150", "N 6.224 4.569 11.164", "N 5.141 12.212 11.176", "N 11.027 11.820 11.179", "N 9.122 4.283 11.202", "N 12.546 14.191 11.205", "N 9.405 9.378 11.228", "N 7.848 6.977 11.244", "N 3.605 9.796 11.270", "Ti 3.363 6.511 12.264", "Ti 3.072 1.503 12.299", "Ti 12.340 10.809 12.307", "Ti 8.199 13.652 12.323", "Ti 6.566 11.320 12.331", "Ti 10.825 8.411 12.335", "Ti 9.257 6.029 12.344", "Ti 2.096 9.041 12.346", "Ti 12.136 5.858 12.357", "Ti 7.930 8.648 12.361", "Ti 1.872 4.138 12.362", "Ti 9.544 11.030 12.378", "Ti 6.341 6.216 12.394", "Ti 4.669 3.912 12.398", "Ti 4.983 8.864 12.400", "Ti 7.535 3.678 12.410", "Ti 3.720 11.472 12.431", "Ti 12.829 15.803 12.461", "Ti 11.097 13.421 12.479", "N 8.002 10.318 13.576", "N 6.735 12.936 13.593", "N 6.410 7.926 13.594", "N 3.510 8.133 13.602", "N 5.133 10.529 13.603", "N 9.299 7.709 13.605", "N 4.786 5.553 13.611", "N 12.199 7.517 13.612", "N 6.055 2.926 13.617", "N 1.911 5.779 13.617", "N 10.602 5.101 13.619", "N 3.176 3.152 13.625", "N 1.570 0.764 13.633", "N 9.607 12.709 13.635", "N 7.711 5.311 13.636", "N 10.902 10.094 13.638", "N 12.503 12.479 13.646", "N 2.260 10.715 13.662", "N 11.276 15.109 13.672", "Ti 8.141 11.962 14.831", "Ti 5.241 12.189 14.831", "Ti 4.555 2.222 14.840", "Ti 4.917 7.190 14.840", "Ti 7.771 6.979 14.843", "Ti 6.518 9.587 14.847", "Ti 9.399 9.388 14.859", "Ti 3.635 9.821 14.865", "Ti 10.670 6.759 14.870", "Ti 1.673 2.436 14.878", "Ti 9.077 4.374 14.882", "Ti 12.284 9.162 14.882", "Ti 9.766 14.383 14.887", "Ti 3.307 4.827 14.892", "Ti 2.031 7.399 14.911", "Ti 11.927 4.153 14.916", "Ti 12.654 14.157 14.916", "Ti 6.176 4.587 14.917", "Ti 11.017 11.769 14.932", "N 6.640 11.249 16.051", "N 5.023 8.843 16.075", "N 3.060 1.489 16.077", "N 8.256 13.668 16.080", "N 7.891 8.650 16.080", "N 10.786 8.455 16.111", "N 6.272 6.250 16.113", "N 12.068 5.821 16.115", "N 9.185 6.045 16.120", "N 7.574 3.647 16.125", "N 4.665 3.877 16.126", "N 3.770 11.460 16.126", "N 1.798 4.101 16.134", "N 9.499 11.055 16.146", "N 3.402 6.468 16.148", "N 2.135 9.072 16.152", "N 12.772 15.819 16.157", "N 11.129 13.449 16.159", "N 12.396 10.827 16.166", "Ti 6.746 12.921 17.267", "Ti 5.175 10.500 17.300", "Ti 6.421 7.929 17.324", "Ti 3.500 8.150 17.324", "Ti 7.681 5.336 17.333", "Ti 9.275 7.725 17.336", "Ti 1.578 0.713 17.341", "Ti 6.043 2.951 17.360", "Ti 7.993 10.312 17.367", "Ti 4.798 5.538 17.368", "Ti 12.162 7.480 17.368", "Ti 10.599 5.100 17.385", "Ti 11.270 15.127 17.386", "Ti 3.167 3.127 17.389", "Ti 10.864 10.109 17.398", "Ti 9.603 12.750 17.401", "Ti 2.295 10.737 17.427", "Ti 12.488 12.507 17.434", "Ti 1.856 5.755 17.435", "N 4.554 2.164 18.408", "N 7.794 7.007 18.414", "N 10.671 6.753 18.432", "N 2.052 7.411 18.446", "N 1.678 2.338 18.463", "N 6.521 9.550 18.486", "N 5.360 12.186 18.520", "N 6.182 4.607 18.523", "N 10.901 11.841 18.568", "N 9.780 14.420 18.577", "N 8.017 12.063 18.587", "N 3.772 9.729 18.599", "N 14.333 16.489 18.624", "N 9.327 9.389 18.632", "N 9.073 4.479 18.644", "N 12.162 9.112 18.674", "N 12.675 14.261 18.685", "N 4.884 7.175 19.005", "N 3.288 4.793 19.037", "Si 6.691 12.444 19.869", "Ti 4.228 11.303 19.947", "Si 4.202 8.616 19.964", "Ti 9.151 11.100 19.983", "Si 9.044 5.598 20.117", "Ti 11.350 15.359 20.130", "Ti 6.818 7.095 20.140", "Si 4.327 5.831 20.167", "Ti 4.386 2.995 20.168", "Ti 11.506 7.205 20.189", "Si 1.913 1.937 20.195", "Si 9.211 8.439 20.199", "Si 9.079 14.273 20.209", "Si 6.610 9.917 20.213", "Si 6.701 4.378 20.225", "Si 11.436 12.152 20.262", "Si 13.279 13.705 20.264", "Si 11.720 4.642 20.271", "Si 11.635 9.757 20.302", "Ti 1.909 7.104 20.342", "Si 2.072 4.324 20.400"]}, "notes_on_the_results": {"doubts": ["The searches didn't all end on one form, so a lower one may have been missed.", "For the cell that is parted in the wire our DFT code warned of lost_moment (in PBEsol) and unconfirmed_state (in PBEsol and RPBE).", "At this strain the bare N-terminated face is metastable. "]}, "run_times": ["search for the interface's forms with the learned potentials PET-MAD-XS and PET-MAD, 3 runs (217 atoms): 1,260 to 3,066 s each on 16 vCPUs (AMD EPYC, Intel Xeon).", "r²SCAN relaxation of a bulk crystal, in our DFT code, 2 runs (8 to 24 atoms): 11 to 127 s each on 8 vCPUs (AMD EPYC).", "r²SCAN relaxation, in our DFT code, 12 runs (208 to 253 atoms): 13 to 30 s each on one H200.", "anneals by molecular dynamics, and relaxations with a learned potential, and not DFT, 2 runs (211 to 232 atoms): 391 to 404 s each on one shared H100.", "r²SCAN single point, in our DFT code, 23 runs (211 to 259 atoms): 15 to 301 s each on one H100.", "search for the second interface's translation with the learned potential PET-MAD (253 atoms): 219 s on 8 vCPUs (Intel Xeon).", "r²SCAN relaxation, in our DFT code (253 atoms): 201 s on 16 vCPUs (AMD EPYC).", "r²SCAN relaxation, in our DFT code, 41 runs (253 to 259 atoms): 9 to 83 s each on one H100.", "search for rearranged first layers with the learned potential PET-MAD, 3 runs (253 atoms): 742 to 1,321 s each on 16 vCPUs (AMD EPYC, Intel Xeon).", "search for exchanges of unlike atoms with the learned potential PET-MAD, 3 runs (253 atoms): 356 to 482 s each on 16 vCPUs (AMD EPYC, Intel Xeon).", "r²SCAN+rVV10 relaxation of a bulk crystal, in our DFT code (24 atoms): 160 s on 8 vCPUs (AMD EPYC).", "r²SCAN+rVV10 single point, in our DFT code, 4 runs (253 to 259 atoms): 67 to 293 s each on one H100.", "PBEsol relaxation of a bulk crystal, in our DFT code (24 atoms): 114 s on 8 vCPUs (AMD EPYC).", "PBEsol single point, in our DFT code, 4 runs (253 to 259 atoms): 46 to 174 s each on one H100.", "RPBE relaxation of a bulk crystal, in our DFT code (24 atoms): 131 s on 8 vCPUs (AMD EPYC).", "RPBE single point, in our DFT code, 4 runs (253 to 259 atoms): 45 to 230 s each on one H100."]}